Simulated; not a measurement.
{"material": "amorphous Si₉₁Ti₉ oxynitride with 37% N", "family": "silicate, aluminate and oxynitride glasses", "design": {"Al": 0, "Mg": 0, "Sr": 0, "La": 0, "Y": 0, "Sc": 0, "Ta": 0, "Ti": 9, "nitrogen": 37}, "nominal_atomic_percent": {"Si": 33.86, "Ti": 3.35, "O": 39.56, "N": 23.23}, "method": "One small cell of this glass, which a learned potential quenched from the melt. r²SCAN in the DFT code relaxed the atoms without spin, in a cell whose volume the potential had set, and HSE06 was run on the result. A gap lies between a cell's highest filled and lowest empty levels at Γ, so tail and defect states count. The formation energy is from the elements' crystals and O₂ and N₂ molecules, with no correction. The quench is many orders of magnitude faster than any real melt's, and the glass has no hydrogen or pores, so a deposited film may be denser or lighter. This composition may crystallise, unmix or lose nitrogen when it is really melted.", "check_against_measurements": "None of these values has been checked against measurements.", "atoms_in_the_cell": {"N": 18, "O": 31, "Si": 27, "Ti": 2}, "shows_crystalline_order": false, "formation_energy_ev_per_atom": -2.174, "r2scan_gap_ev": 2.877, "hse06_gap_ev": 4.008, "relaxation": {"converged": true, "steps": 5, "energy_change_ev": -0.088, "largest_force_left_ev_per_angstrom": 0.053}, "structure_from_the_learned_potential": {"cubic_cell_side_angstrom": 10.048, "positions_angstrom": {"N": [[8.669, 7.864, 0.179], [7.124, 2.81, 5.118], [0.238, 9.091, 8.264], [0.816, 6.835, 6.864], [0.475, 5.849, 9.578], [6.541, 8.302, 1.845], [8.087, 8.032, 6.628], [0.266, 9.331, 5.438], [5.936, 1.665, 2.619], [4.9, 4.411, 4.861], [7.223, 4.265, 2.859], [9.815, 2.367, 6.298], [9.253, 9.229, 2.682], [6.248, 2.703, 0.379], [2.912, 0.083, 7.901], [4.134, 8.31, 1.936], [5.434, 6.51, 6.841], [7.981, 0.691, 6.031]], "O": [[8.031, 5.29, 0.546], [2.13, 8.858, 0.235], [5.729, 9.401, 4.218], [3.071, 6.134, 8.416], [1.797, 8.987, 2.962], [1.965, 6.639, 1.655], [3.051, 2.988, 3.302], [2.976, 6.302, 5.351], [2.138, 4.063, 1.047], [5.138, 7.445, 9.469], [5.234, 6.92, 4.096], [7.412, 5.495, 5.448], [0.828, 4.701, 5.122], [7.775, 9.886, 8.604], [8.542, 2.105, 1.88], [1.293, 4.268, 7.635], [8.015, 5.969, 8.124], [7.41, 3.02, 7.87], [0.603, 7.106, 4.193], [5.416, 4.788, 8.866], [5.728, 9.774, 6.996], [3.612, 1.864, 1.03], [4.924, 2.309, 8.124], [9.999, 4.874, 2.102], [9.881, 1.277, 3.819], [9.606, 0.376, 0.467], [2.546, 2.907, 5.852], [8.377, 6.744, 2.753], [4.552, 1.668, 5.218], [5.273, 0.043, 0.21], [1.134, 1.696, 1.816]], "Si": [[7.094, 2.775, 1.915], [7.239, 6.496, 6.752], [9.057, 9.358, 9.463], [2.47, 8.183, 1.713], [1.062, 3.506, 6.218], [8.231, 8.105, 1.866], [3.758, 3.077, 4.756], [1.139, 5.348, 1.084], [9.705, 0.945, 2.11], [9.629, 0.87, 5.341], [8.805, 6.268, 9.541], [8.415, 5.259, 2.143], [0.417, 8.69, 3.806], [5.18, 1.476, 1.022], [5.39, 8.225, 3.147], [5.297, 8.513, 0.666], [8.04, 2.419, 6.479], [1.336, 6.234, 5.325], [1.454, 5.807, 8.154], [7.333, 9.533, 7.07], [4.733, 6.212, 8.423], [4.592, 6.069, 5.329], [6.669, 4.31, 4.535], [6.048, 3.269, 8.823], [1.808, 9.406, 8.818], [9.887, 8.269, 6.763], [2.417, 2.641, 1.821]], "Ti": [[6.209, 1.141, 4.412], [4.324, 0.9, 7.157]]}}, "structure_relaxed_by_dft": {"cubic_cell_side_angstrom": 10.048, "positions_angstrom": {"N": [[8.666, 7.861, 0.182], [7.104, 2.804, 5.133], [0.25, 9.067, 8.27], [0.811, 6.819, 6.843], [0.469, 5.841, 9.572], [6.547, 8.291, 1.846], [8.092, 8.042, 6.631], [0.29, 9.346, 5.434], [5.941, 1.655, 2.643], [4.904, 4.41, 4.864], [7.24, 4.262, 2.87], [9.812, 2.368, 6.291], [9.265, 9.237, 2.672], [6.24, 2.695, 0.404], [2.902, 0.092, 7.871], [4.135, 8.299, 1.937], [5.432, 6.52, 6.844], [7.984, 0.698, 6.011]], "O": [[8.02, 5.298, 0.552], [2.127, 8.87, 0.246], [5.752, 9.415, 4.173], [3.07, 6.126, 8.41], [1.817, 8.982, 2.979], [1.946, 6.646, 1.646], [3.046, 2.988, 3.305], [2.967, 6.271, 5.343], [2.145, 4.061, 1.048], [5.152, 7.44, 9.471], [5.221, 6.918, 4.099], [7.413, 5.502, 5.447], [0.811, 4.695, 5.102], [7.776, 9.888, 8.597], [8.533, 2.085, 1.876], [1.305, 4.282, 7.615], [8.023, 5.966, 8.114], [7.395, 3.039, 7.876], [0.601, 7.105, 4.176], [5.413, 4.788, 8.87], [5.725, 9.775, 6.988], [3.616, 1.857, 1.044], [4.903, 2.306, 8.158], [10.0, 4.879, 2.09], [9.877, 1.301, 3.816], [9.608, 0.38, 0.442], [2.543, 2.931, 5.853], [8.383, 6.747, 2.761], [4.529, 1.669, 5.218], [5.29, 0.036, 0.232], [1.147, 1.676, 1.808]], "Si": [[7.094, 2.769, 1.938], [7.234, 6.509, 6.751], [9.056, 9.352, 9.46], [2.471, 8.184, 1.724], [1.054, 3.516, 6.21], [8.239, 8.105, 1.869], [3.749, 3.081, 4.752], [1.141, 5.342, 1.081], [9.71, 0.943, 2.101], [9.629, 0.879, 5.332], [8.795, 6.263, 9.541], [8.415, 5.266, 2.146], [0.423, 8.695, 3.802], [5.178, 1.465, 1.043], [5.394, 8.218, 3.142], [5.304, 8.501, 0.676], [8.037, 2.422, 6.492], [1.326, 6.22, 5.301], [1.447, 5.809, 8.152], [7.338, 9.549, 7.06], [4.729, 6.217, 8.428], [4.583, 6.063, 5.326], [6.666, 4.306, 4.543], [6.045, 3.27, 8.845], [1.811, 9.424, 8.829], [9.908, 8.27, 6.753], [2.421, 2.639, 1.827]], "Ti": [[6.204, 1.133, 4.436], [4.335, 0.914, 7.167]]}}, "run_times": ["a learned potential's quench at 7 K/ps in LAMMPS, 4 melts to a run, 4 runs (398 to 403 atoms): 5,913 to 6,100 s each on 4 vCPUs (AMD EPYC).", "a learned potential's quench of 6 small cells in LAMMPS (78 atoms): 230 s on 4 vCPUs (AMD EPYC).", "r²SCAN relaxation, 6 runs (78 to 83 atoms): 22 to 74 s each on 16 vCPUs (AMD EPYC, Intel Xeon).", "r²SCAN single point, 6 runs (78 to 83 atoms): 6 to 10 s each on 16 vCPUs (AMD EPYC, Intel Xeon).", "HSE06 single point, 6 runs (78 to 83 atoms): 14 to 46 s each on 16 vCPUs (AMD EPYC, Intel Xeon)."]}